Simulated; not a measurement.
{"formula": "Ti3AgC", "space_group": "Cmcm", "property": "Bader charges", "method": {"name": "r²SCAN, with Bader's analysis of the density", "program": "our DFT code", "known_error": "In our tests on over 100 crystals, our DFT code's and VASP's mean charges of an element differed by 0.01 e in the median, and by about 0.3 e at most, in perchlorates, where our DFT code's match a calculation with all the electrons."}, "notes": ["Sites are numbered by element in the order of the structure's list, and are given only where an element's atoms differ by 0.05 e or more.", "A Bader charge is not an oxidation state: in a salt it's usually smaller, and in an alloy it also counts how the atoms share the space.", "Our own script averages the atoms' charges, and gives any maximum of the density on a bond between two like atoms of a non-metal or metalloid to those atoms.", "Electrons between the atoms, as in an electride, count as an atom's unless the density has a maximum there."], "values": {"mean_charges_e": {"Ti": 1.29, "Ag": -1.63, "C": -2.23}, "charges_of_unlike_sites_e": {"Ti1": 1.14, "Ti2": 1.36}, "mean_basin_volumes_Å3": {"Ti": 11.4, "Ag": 25.5, "C": 14.0}}, "structure": {"cell": {"a": 3.091, "b": 11.326, "c": 8.426}, "sites": [["Ti", "4c", 0, 0.0394, 0.25], ["Ti", "8f", 0, 0.3803, 0.048], ["Ag", "4c", 0, 0.7454, 0.25], ["C", "4a", 0, 0, 0]], "relaxed_in": "r²SCAN", "starting_structure": "a guess, made by putting other elements into a known structure and scaling its cell"}, "ground_state": {"method": "r²SCAN", "program": "our DFT code", "energy_above_hull_meV_per_atom": 56, "magnetic_order": "none"}, "run_times": {"this_property": ["Our DFT code, r²SCAN single point with Bader charges (10 atoms, 648 k-points): 56 s on 4 vCPUs (Intel Xeon)."]}}